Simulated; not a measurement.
{"property": "cleavage with guests", "host": "Cu", "host_structure": "fcc", "plane": "(1 1 1)", "guest": "Si on Cu sites", "coverage": "4.52 per nm², which is 1 in 4 of the plane's own cells", "series": ["The cleavage of fcc Cu on (1 1 1), with guests on Cu sites, 1 in 4 cells", "The cleavage of fcc Cu on (1 1 1), with Si on Cu sites"], "definition": "The guests lie in an ordered sheet at the cut. The work of separation is the energy to part the crystal at a cut, per unit area, and so is the sum of the two new faces' energies. The rigid one moves the two sides apart with no atom relaxed, and the traction is its slope with the opening. The relaxed work's change for each guest is the guest's energy on the new face less that in the crystal, which is the segregation energy in Rice and Wang's theory of embrittlement. A negative one weakens the crystal. The number of guests is fixed, as in a fast fracture, and every cell is neutral. The relaxed work takes them from their lowest form in the crystal to their lowest on a face, and the rigid one parts the crystal as it has relaxed around them. The rigid values are those of one cut. The cut one layer further along, or one that leaves the guests on the other half, can be weaker. Other defects of the same atoms in the crystal, such as an interstitial guest beside a vacancy, weren't searched, and may be lower. The z axis is the plane's normal, so a slab's upper face is (1 1 1).", "method": "r²SCAN in VASP 6.6.1 (a patched build), on 28 sites that are 14.4 Å thick, in a cell of 5.05 × 5.05 Å at 60°, with about 12.5 Å of vacuum once they're apart. The learned potential PET-MAD ranked the plane's cuts, of which r²SCAN's lowest was taken, and searched the clean faces for a reconstruction in this cell. It then relaxed the guest from the faces' outermost Cu sites, and from each sort of Cu site in the crystal, in 22 relaxations. r²SCAN relaxed the lowest forms, and every value and structure here is DFT's. In the crystal the plane's lattice and the cell's lean were held, and its height relaxed on the coarser mesh, so the traction at no opening isn't quite zero. The guest was given no moment of its own in its relaxations. Proposed forms in which a layer peels off, or a whole dense plane of a clean face slides onto other sites, were left out, since in a metastable crystal they begin another phase. The slab's middle, with 4 of its atoms, was held as in the crystal. The rest was relaxed on 36 k-points, and the energy is on 108 k-points, with Methfessel–Paxton smearing of 0.3 eV and, where its faces differ, a dipole correction. A relaxation had that only if the slab has a gap and its two vacuum levels differ by over 1 eV. The closed cell has the same points in the plane, and its cut was opened by lengthening its third vector, with fewer points along that as it opens, which can move the curve's tail by up to 3% of the work. All values are from plane waves to 600 eV and the PAW datasets Cu_GW and Si. Stresses were corrected for the basis's Pulay stress. The clean cells were run without spin. PBEsol, RPBE and r²SCAN+rVV10 repeated the key energies, and the traction at r²SCAN's peak, as single points on its structures, strained to their own lattices, but for r²SCAN+rVV10, which is on r²SCAN's. The other functionals had the starting moments of r²SCAN's magnetic states, and tried no others. Bader's charges are from critic2. Neighbours are listed out to 3.08 Å, or to 1.22 times the nearest one's distance if that is more, and gaps are those on the k-mesh. There is no spin–orbit coupling, zero-point motion or temperature.", "known_errors": "On the cases calculated so far, the main method missed its check against published measurements, most of them taken from abstracts or at second hand: against solutes' measured enthalpies of segregation to elements' surfaces, the sign was right in 63 of 69. The size was off by 85% (0.33 eV) at the median of 30, and typically 1.7 times the measured one, and the order was right in 87% of the pairs whose measurements differ by over 30%. In a few tests, a finer k-mesh, a thicker slab or single points in a second code, our DFT code, moved a guest's change in the relaxed work by about 0.01 eV, or under 1% of its cell's work. A harder search of 9 random cases moved none by over 0.01 eV. Those forms are included, but a face, or a guest on a site, may have a lower one too. The changes in the rigid work and the traction depend far more on the guest's form, and on how it lies to the cut: with N in AlN, two equally low forms give the first as 0.0 and −1.0 eV. ", "change_in_the_relaxed_work_eV_per_guest": {"r2SCAN": -0.48, "PBEsol": -0.42, "RPBE": -0.31, "r2SCAN+rVV10": -0.49}, "agreement_on_that_change": "The methods agree on the sign. They span 0.18 eV, or 42% of their mean size.", "change_in_the_relaxed_work_percent": {"r2SCAN": -11.1, "PBEsol": -9.4, "RPBE": -9.7, "r2SCAN+rVV10": -9.6}, "change_in_the_rigid_work_eV_per_guest": {"r2SCAN": -0.48, "PBEsol": -0.42, "RPBE": -0.31, "r2SCAN+rVV10": -0.5}, "change_in_the_peak_traction_percent": {"r2SCAN": -6.5, "PBEsol": -5.6, "RPBE": -3.9, "r2SCAN+rVV10": -6.5}, "agreement_on_the_traction's_change": "The methods agree on the sign. They span 2.6 percentage points, or 46% of their mean size.", "relaxed_work_of_separation_J_per_m2": {"with_guests": {"r2SCAN": 2.79, "PBEsol": 2.98, "RPBE": 2.01, "r2SCAN+rVV10": 3.37}, "clean": {"r2SCAN": 3.14, "PBEsol": 3.29, "RPBE": 2.22, "r2SCAN+rVV10": 3.72}}, "peak_traction_GPa": {"with_guests": {"r2SCAN": 20.8, "PBEsol": 22.4, "RPBE": 16.7, "r2SCAN+rVV10": 22.5}, "clean": {"r2SCAN": 22.2, "PBEsol": 23.7, "RPBE": 17.3, "r2SCAN+rVV10": 24.0}}, "cut": {"bonds_broken_in_the_cell": "12 Cu–Cu of 2.53 Å", "outermost_atoms": "4 Cu on both faces", "gap_between_its_atomic_planes_ang": 2.06}, "perfect_crystal_r2SCAN": {"space_group": "Fm-3m (225)", "conventional_cell_to_which_the_indices_refer": {"a_ang": 3.573}, "atoms": [{"element": "Cu", "neighbours_ang": "12 Cu at 2.527", "bader_charge_e": 0.0}]}, "guest_in_the_crystal_r2SCAN": {"distance_from_the_cut's_middle_ang": 1.03, "neighbours_ang": "12 Cu at 2.525", "bader_charge_e": 0.12, "expansion_along_the_normal_ang": 0.02, "starts_on_the_coarser_mesh": [{"start": "one of the search's", "ended": "as the one given"}], "structure": {"cell_ang": [[5.053, 0.0, 0.0], [2.527, 4.376, 0.0], [-2.527, -1.459, 14.463]], "atoms_ang": ["Cu 1.263 0.729 1.076", "Cu 2.529 1.460 3.110", "Cu 3.790 2.188 5.173", "Cu 5.055 2.918 7.231", "Cu 6.317 3.647 9.303", "Cu 7.584 4.379 11.367", "Cu 2.531 2.915 1.030", "Cu 3.790 3.644 3.110", "Cu 5.055 4.376 5.166", "Cu 6.317 5.104 7.231", "Cu 7.583 5.834 9.287", "Cu 8.844 6.560 11.367", "Cu 10.107 7.294 13.430", "Cu 3.790 0.734 1.030", "Cu 5.051 1.460 3.110", "Cu 6.317 2.190 5.166", "Cu 7.579 2.918 7.231", "Cu 8.844 3.650 9.287", "Cu 10.103 4.379 11.367", "Cu 11.370 5.106 13.430", "Cu 5.050 2.915 1.030", "Cu 6.317 3.647 3.094", "Cu 7.579 4.376 5.166", "Cu 8.844 5.106 7.224", "Cu 10.104 5.834 9.287", "Cu 11.370 6.565 11.321", "Cu 12.634 7.294 13.430", "Si 8.844 5.106 13.430"]}}, "guest_on_a_face_r2SCAN": {"face": "upper", "height_over_the_host's_outermost_atom_ang": -0.01, "neighbours_ang": "9 Cu at 2.526", "bader_charge_e": 0.0, "work_function_eV": 4.83, "starts_on_the_coarser_mesh": [{"start": "one of the search's", "ended": "as the one given"}], "structure": {"cell_ang": [[5.053, 0.0, 0.0], [2.527, 4.376, 0.0], [0.0, 0.0, 24.9]], "atoms_ang": ["Cu 1.263 0.729 6.297", "Cu 2.527 1.458 8.335", "Cu 3.790 2.187 10.387", "Cu 5.053 2.917 12.439", "Cu 6.317 3.646 14.514", "Cu 7.585 4.378 16.572", "Cu 2.528 2.916 6.294", "Cu 3.790 3.646 8.335", "Cu 5.052 4.376 10.387", "Cu 6.317 5.105 12.439", "Cu 7.579 5.835 14.497", "Cu 8.843 6.558 16.572", "Cu 10.107 7.293 18.649", "Cu 3.790 0.730 6.294", "Cu 5.053 1.458 8.335", "Cu 6.317 2.186 10.387", "Cu 7.580 2.917 12.439", "Cu 8.843 3.645 14.497", "Cu 10.102 4.378 16.572", "Cu 11.370 5.106 18.649", "Cu 5.052 2.916 6.294", "Cu 6.317 3.646 8.336", "Cu 7.581 4.376 10.387", "Cu 8.843 5.105 12.439", "Cu 10.108 5.835 14.497", "Cu 11.370 6.564 16.545", "Cu 12.633 7.293 18.649", "Si 8.843 5.105 18.637"]}}, "clean_slab_r2SCAN": {"work_function_eV": 4.85, "largest_move_from_the_crystal's_sites_ang": 0.03}, "rigid_opening_with_guests_r2SCAN": {"columns": ["opening_ang", "energy_J_per_m2", "traction_GPa"], "rows": ["0 | 0.0 | 0.55", "0.25 | 0.281 | 18.0", "0.45 | 0.68 | 20.8", "0.65 | 1.087 | 19.4", "0.9 | 1.53 | 15.9", "1.4 | 2.146 | 9.23", "2.2 | 2.59 | 2.99", "apart | 2.799 | –"]}, "rigid_opening_clean_r2SCAN": {"columns": ["opening_ang", "energy_J_per_m2", "traction_GPa"], "rows": ["0 | 0.0 | -0.19", "0.25 | 0.274 | 18.7", "0.45 | 0.694 | 22.2", "0.65 | 1.133 | 21.2", "0.9 | 1.622 | 17.8", "1.4 | 2.318 | 10.5", "2.2 | 2.866 | 4.09", "apart | 3.148 | –"]}, "run_times": ["r²SCAN relaxation of the crystal, in VASP (1 atoms): 227 s on 16 vCPUs (AMD EPYC).", "a search of cuts and their faces on the learned potential PET-MAD (7 atoms): 66 s on 16 vCPUs (Intel Xeon).", "r²SCAN relaxation of a slab, in VASP (7 atoms): 104 s on 16 vCPUs (AMD EPYC).", "r²SCAN relaxation of a slab, from a shake, in VASP (7 atoms): 236 s on 16 vCPUs (AMD EPYC).", "a search of faces in a wider cell on the learned potential PET-MAD (28 atoms): 185 s on 16 vCPUs (AMD EPYC).", "r²SCAN relaxation of a slab, in VASP, 2 runs (28 atoms): 208 to 370 s each on 32 vCPUs (AMD EPYC).", "r²SCAN relaxation of a slab, from a shake, in VASP (28 atoms): 1,334 s on 32 vCPUs (AMD EPYC).", "a search of a guest's sites on the learned potential PET-MAD (28 atoms): 114 s on 16 vCPUs (AMD EPYC).", "r²SCAN single point of the closed cell, in VASP, 3 runs (28 atoms): 262 to 1,309 s each on 32 vCPUs (AMD EPYC, Intel Xeon).", "r²SCAN single point of a slab, in VASP, 4 runs (28 atoms): 342 to 851 s each on 32 vCPUs (AMD EPYC, Intel Xeon).", "r²SCAN single point of a partly opened cut, in VASP, 12 runs (28 atoms): 297 to 592 s each on 32 vCPUs (AMD EPYC, Intel Xeon).", "PBEsol relaxation of the crystal, in VASP (1 atoms): 38 s on 16 vCPUs (AMD EPYC).", "PBEsol single point of the closed cell, in VASP, 2 runs (28 atoms): 362 to 480 s each on 32 vCPUs (AMD EPYC).", "PBEsol single point of a slab, in VASP, 4 runs (28 atoms): 281 to 338 s each on 32 vCPUs (AMD EPYC).", "PBEsol single point of a partly opened cut, in VASP, 2 runs (28 atoms): 206 to 225 s each on 32 vCPUs (AMD EPYC).", "RPBE relaxation of the crystal, in VASP (1 atoms): 43 s on 16 vCPUs (AMD EPYC).", "RPBE single point of the closed cell, in VASP, 2 runs (28 atoms): 441 to 547 s each on 32 vCPUs (AMD EPYC).", "RPBE single point of a slab, in VASP, 4 runs (28 atoms): 195 to 432 s each on 32 vCPUs (AMD EPYC).", "RPBE single point of a partly opened cut, in VASP, 2 runs (28 atoms): 268 to 350 s each on 32 vCPUs (AMD EPYC, Intel Xeon).", "r²SCAN+rVV10 single point of the closed cell, in VASP, 2 runs (28 atoms): 750 to 982 s each on 32 vCPUs (AMD EPYC).", "r²SCAN+rVV10 single point of a slab, in VASP, 4 runs (28 atoms): 476 to 845 s each on 32 vCPUs (AMD EPYC, Intel Xeon).", "r²SCAN+rVV10 single point of a partly opened cut, in VASP, 2 runs (28 atoms): 475 to 688 s each on 32 vCPUs (AMD EPYC).", "r²SCAN relaxation of the crystal with its guest, in VASP (28 atoms): 398 s on 32 vCPUs (AMD EPYC)."]}